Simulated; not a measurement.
{"series": "Thermal ALD on ScSi(010) with SiCl4 and then H2", "what_changes": "the metal's precursor", "about": "These values are gathered from the members' own records, and the series may have further members that aren't given here. A pair of members is compared in the methods that have both. The methods disagree on it if two put it in opposite orders, each by more than any stated margin, and it's otherwise too close to tell if one is within that margin. Signs are counted likewise. A percentage is null where the mean size is within the margin. Agreement between methods doesn't show that they're right.", "quantities": [{"quantity": "the lowest temperature at which the precursor by itself goes on depositing its metal, or a carbide, nitride, oxide or phosphide of it, in K", "methods_and_checks": ["Our own mean-field simulations of thermal ALD on one face of the film, every 25 °C from 50 to 650 °C, with rate constants from plane-wave DFT: rev-vdW-DF2's structures and vibrations, and each functional's single points. Doses are 10 Pa of the precursor for 2 s and 100 Pa of each co-reactant for 10 s. optB88-vdW is close kin to rev-vdW-DF2, and RPBE has no dispersion, which can give a molecule a false barrier to landing. The model has only the film's own surface and buries free carbon only where a quantity says so, so it can miss the decomposition that ends a real window. It assumes that by-products never return, so that an uphill cycle can run, that a dose of Si or B limits itself, and that just one layer of a compound film can react in a cycle, and mixes freely. It also assumes that H and a co-reactant's own species don't crowd the precursor's, though in DFT's layers they do. Many windows rest on that, so a note gives rev-vdW-DF2's value with shared crowding where it differs. Each cycle has its own list of steps, whose choice can change a carbon-bearing precursor's growth hundreds of times, and decide whether there is any. A full layer can jam, since a step's products need their whole size in it, which can give a false lack of growth. Growth can be very sensitive to those sizes: making one residue 7% smaller cut one cycle's a hundredfold, and giving fragments that differ only in H their own sizes, in place of one, moved some onsets by over 200 K, in several functionals alike. Growth counts as the film's where it's near its composition, the precursor doesn't go on depositing with its residues, and no one foreign solid stays favoured, with over one atom a nm² of its foreign elements on the face, through all the doses (in unlimited growth, the precursor's) of the last cycle, or of most of the last ones where they swing. One usually is after some dose, so a real film may be impure. Growth doesn't count as self-limited where a longer dose of the precursor, or of a co-reactant with Al or Zn, was found to raise the deposit steeply, to several layers. All four functionals put every checked deposition from a halide, a carbonyl or RuO4 too far uphill, by about half of its enthalpy's mean size, so a lack of growth, or etching, may be false even where they agree. This model missed our pass mark against published processes (70% of each outcome right, and temperatures within 50 K, better than guessing their median and 75% in order). So did an earlier version, whose cases guided its changes. It ran at its own doses, on flat faces, and is fitted to no case, but wasn't built blind to any. Growth counted, self-limited or not, at any temperature that the paper tried, unless one foreign solid stayed favoured. The figures are rev-vdW-DF2's. Its new cases are too few for a pass. Of 6 processes that grew the metal, it grew it in 3, but all of those are just old cases with one more dose. In 6 that grew an oxide or a nitride, it grew no metal, but nothing else either. For 7 precursors, its temperatures of decomposition were a mean 219 K from the published ones (42% of the absolute temperature; +162 K with its sign), or 120 K (23%; +40 K) if their carbon can become graphite, against 85 K for guessing their median. Many of the published ones are only upper bounds, and one is disputed. On the old cases, which are no test of the changes, it grew the metal in 19 of the 24 that did (RPBE in 4, and rev-vdW-DF2 in 2 if every adsorbate crowds every other), and wrongly in 3 of the 11 that didn't. It was off by 78 K (16%; +58 K) in 18 lowest reported temperatures of growth, against 47 K for guessing, and by 267 K (50%; +255 K) in 8 of decomposition, or 126 K (24%; +37 K) with graphite, against 86 K. Temperatures outside 50 to 650 °C count as those ends, and without graphite 9 of the 15 precursors didn't decompose below 650 °C. Most of the processes that grew the metal burn the ligands of Ru, Rh or Ir, and none confirms the model's growth from a chloride, or of a silicide or an aluminide. The model also missed our pass mark on published processes for Co, Cu, Ni, Pt, W and four nitrides, with no silicide or aluminide among them. They were listed beforehand, but the model was then changed after runs on closely related cycles, and a few weren't calculated. In rev-vdW-DF2 it grew the metal in 13 of 15 that did (7 if every adsorbate crowds every other, and 4 in RPBE), though two of those were only a Cu precursor's own decomposition. The count stayed at 13 until more of nitrogen's steps were added, which made it 14, but that came after these results had been seen, so the gain is no test. It grew the metal in just 2 of 12 more that had been set aside as poorer tests. It grew a conducting nitride in 2 of 10 that did, and only from 450 °C. Of 28 that gave an oxide, another nitride or nothing, it wrongly grew the conductor in 11 (4 with that crowding), and nothing in 14. With O₂ or O₃ as the only co-reactant, all 12 processes of Co, Cu, Ni and W really gave oxides, but it gave the metal in 7. It was off by a mean 122 K (23% of the absolute temperature; +89 K with its sign) in 11 lowest reported temperatures of growth, most of all on the nitrides, against 79 K for guessing their median. In 11 temperatures of decomposition, many only bounds and none on Cu or Ni, it was off by 264 K (51%; +264 K), or 135 K (26%; +84 K) with graphite, against 66 K. Those figures count as 650 °C the 2 that didn't grow below that, and the 7 that didn't decompose (1 with graphite)."], "members": [{"member": "Sc(Me-amd)3", "note": "No temperature can be given in rev-vdW-DF2, r²SCAN+rVV10, optB88-vdW and RPBE. With shared crowding, 748 K. The precursor's carbon has no sink in the model's main runs, so any that stays shuts the face, and limits the growth by assumption. A lack of deposition by the precursor alone, or a window's upper end, is therefore no sign that it's stable. In the other limit, if its carbon can also become graphite with no barrier, which may be too easy, the precursor alone first goes on depositing at 475 °C in rev-vdW-DF2. Only bare C atoms and chains become graphite, so any other fragments can jam the face, and delay that by over 100 K. Near or below the simulated amounts of N*, DFT's layers rebuild the face or react, so their saturation is unsure, and a real face may go on reacting."}, {"member": "Sc(Me-amd)Cp2", "note": "No temperature can be given in rev-vdW-DF2, r²SCAN+rVV10, optB88-vdW and RPBE. As the precursor lands, a ligand already lets go of much of its hold on the metal, so its binding includes that, and its first barriers aren't those of the whole molecule. Whether a search finds such a form is partly chance, and can make similar precursors' binding differ by over 2 eV. The precursor's carbon has no sink in the model's main runs, so any that stays shuts the face, and limits the growth by assumption. A lack of deposition by the precursor alone, or a window's upper end, is therefore no sign that it's stable. In the other limit, if its carbon can also become graphite with no barrier, which may be too easy, the precursor alone first goes on depositing at 450 °C in rev-vdW-DF2. Only bare C atoms and chains become graphite, so any other fragments can jam the face, and delay that by over 100 K. Near or below the simulated amounts of N*, DFT's layers rebuild the face or react, so their saturation is unsure, and a real face may go on reacting."}, {"member": "Sc(MeCp)3", "note": "No temperature can be given in r²SCAN+rVV10 and RPBE. With shared crowding, 623 K. Any metal from the precursor by itself grows at this compound face's rates, though it would soon cover the face, so such growth may be false. As the precursor lands, a ligand already lets go of much of its hold on the metal, so its binding includes that, and its first barriers aren't those of the whole molecule. Whether a search finds such a form is partly chance, and can make similar precursors' binding differ by over 2 eV. The precursor's carbon has no sink in the model's main runs, so any that stays shuts the face, and limits the growth by assumption. A lack of deposition by the precursor alone, or a window's upper end, is therefore no sign that it's stable. In the other limit, if its carbon can also become graphite with no barrier, which may be too easy, the precursor alone first goes on depositing at 325 °C in rev-vdW-DF2. Only bare C atoms and chains become graphite, so any other fragments can jam the face, and delay that by over 100 K.", "rev-vdW-DF2": 923.0, "optB88-vdW": 748.0}, {"member": "Sc(N(CH3)2)3", "note": "With shared crowding, 673 K. Any metal from the precursor by itself grows at this compound face's rates, though it would soon cover the face, so such growth may be false. The precursor's carbon has no sink in the model's main runs, so any that stays shuts the face, and limits the growth by assumption. A lack of deposition by the precursor alone, or a window's upper end, is therefore no sign that it's stable. In the other limit, if its carbon can also become graphite with no barrier, which may be too easy, the precursor alone first goes on depositing at 425 °C in rev-vdW-DF2. Only bare C atoms and chains become graphite, so any other fragments can jam the face, and delay that by over 100 K. Near or below the simulated amounts of N*, DFT's layers rebuild the face or react, so their saturation is unsure, and a real face may go on reacting.", "rev-vdW-DF2": 698.0, "r²SCAN+rVV10": 773.0, "optB88-vdW": 698.0, "RPBE": 698.0}, {"member": "Sc(acac)3", "note": "No temperature can be given in rev-vdW-DF2, r²SCAN+rVV10, optB88-vdW and RPBE. With shared crowding, 898 K. As the precursor lands, a ligand already lets go of much of its hold on the metal, so its binding includes that, and its first barriers aren't those of the whole molecule. Whether a search finds such a form is partly chance, and can make similar precursors' binding differ by over 2 eV. The precursor's carbon has no sink in the model's main runs, so any that stays shuts the face, and limits the growth by assumption. A lack of deposition by the precursor alone, or a window's upper end, is therefore no sign that it's stable. In the other limit, if its carbon can also become graphite with no barrier, which may be too easy, the precursor alone still stops up to 650 °C in rev-vdW-DF2. Other residues, or fragments that don't reach bare C, can still shut the face, so that is no sign of stability either. Near or below the simulated amounts of O*, DFT's layers rebuild the face or react, so their saturation is unsure, and a real face may go on reacting."}, {"member": "ScBr3", "note": "None up to 923 K in rev-vdW-DF2, r²SCAN+rVV10, optB88-vdW and RPBE. In rev-vdW-DF2 ScBr3's dose is over 10,000 times its vapour pressure at 50 to 325 °C, so it would probably just condense there. The model doesn't let it, so any growth there may be false."}, {"member": "ScCl3", "note": "None up to 923 K in rev-vdW-DF2, r²SCAN+rVV10, optB88-vdW and RPBE. In rev-vdW-DF2 ScCl3's dose is over 10,000 times its vapour pressure at 50 to 350 °C, so it would probably just condense there. The model doesn't let it, so any growth there may be false. Near or below the simulated amounts of Cl*, DFT's layers rebuild the face or react, so their saturation is unsure, and a real face may go on reacting."}, {"member": "ScCp2Cl", "note": "No temperature can be given in rev-vdW-DF2, r²SCAN+rVV10, optB88-vdW and RPBE. The precursor's carbon has no sink in the model's main runs, so any that stays shuts the face, and limits the growth by assumption. A lack of deposition by the precursor alone, or a window's upper end, is therefore no sign that it's stable. In the other limit, if its carbon can also become graphite with no barrier, which may be too easy, the precursor alone first goes on depositing at 400 °C in rev-vdW-DF2. Only bare C atoms and chains become graphite, so any other fragments can jam the face, and delay that by over 100 K. Near or below the simulated amounts of Cl*, DFT's layers rebuild the face or react, so their saturation is unsure, and a real face may go on reacting."}, {"member": "ScCp3", "note": "No temperature can be given in rev-vdW-DF2, r²SCAN+rVV10, optB88-vdW and RPBE. As the precursor lands, a ligand already lets go of much of its hold on the metal, so its binding includes that, and its first barriers aren't those of the whole molecule. Whether a search finds such a form is partly chance, and can make similar precursors' binding differ by over 2 eV. The precursor's carbon has no sink in the model's main runs, so any that stays shuts the face, and limits the growth by assumption. A lack of deposition by the precursor alone, or a window's upper end, is therefore no sign that it's stable. In the other limit, if its carbon can also become graphite with no barrier, which may be too easy, the precursor alone first goes on depositing at 425 °C in rev-vdW-DF2. Only bare C atoms and chains become graphite, so any other fragments can jam the face, and delay that by over 100 K."}, {"member": "ScI3", "note": "None up to 923 K in rev-vdW-DF2, r²SCAN+rVV10, optB88-vdW and RPBE. In rev-vdW-DF2 ScI3's dose is over 10,000 times its vapour pressure at 50 to 325 °C, so it would probably just condense there. The model doesn't let it, so any growth there may be false."}], "agreement": {"margin": 25.0, "all methods but RPBE": {"on_each_member's_sign": {"agree": 2, "disagree": 0}, "on_each_pair's_order": {"agree": 1, "disagree": 0}}, "all methods": {"on_each_member's_sign": {"agree": 2, "disagree": 0}, "on_each_pair's_order": {"agree": 1, "disagree": 0}}, "optB88-vdW against rev-vdW-DF2": {"on_each_member's_sign": {"agree": 2, "disagree": 0}, "on_each_pair's_order": {"agree": 1, "disagree": 0}, "mean_difference": -87.5, "mean_absolute_difference_as_percent_of_the_mean_size": 10.8, "mean_absolute_difference_in_changes_between_members_as_percent_of_their_mean_size": 77.8}}}, {"quantity": "the lowest temperature at which one dose of the precursor by itself leaves a C atom a nm² in broken ligands, in K", "methods_and_checks": ["Our own mean-field simulations of thermal ALD on one face of the film, every 25 °C from 50 to 650 °C, with rate constants from plane-wave DFT: rev-vdW-DF2's structures and vibrations, and each functional's single points. Doses are 10 Pa of the precursor for 2 s and 100 Pa of each co-reactant for 10 s. optB88-vdW is close kin to rev-vdW-DF2, and RPBE has no dispersion, which can give a molecule a false barrier to landing. The model has only the film's own surface and buries free carbon only where a quantity says so, so it can miss the decomposition that ends a real window. It assumes that by-products never return, so that an uphill cycle can run, that a dose of Si or B limits itself, and that just one layer of a compound film can react in a cycle, and mixes freely. It also assumes that H and a co-reactant's own species don't crowd the precursor's, though in DFT's layers they do. Many windows rest on that, so a note gives rev-vdW-DF2's value with shared crowding where it differs. Each cycle has its own list of steps, whose choice can change a carbon-bearing precursor's growth hundreds of times, and decide whether there is any. A full layer can jam, since a step's products need their whole size in it, which can give a false lack of growth. Growth can be very sensitive to those sizes: making one residue 7% smaller cut one cycle's a hundredfold, and giving fragments that differ only in H their own sizes, in place of one, moved some onsets by over 200 K, in several functionals alike. Growth counts as the film's where it's near its composition, the precursor doesn't go on depositing with its residues, and no one foreign solid stays favoured, with over one atom a nm² of its foreign elements on the face, through all the doses (in unlimited growth, the precursor's) of the last cycle, or of most of the last ones where they swing. One usually is after some dose, so a real film may be impure. Growth doesn't count as self-limited where a longer dose of the precursor, or of a co-reactant with Al or Zn, was found to raise the deposit steeply, to several layers. All four functionals put every checked deposition from a halide, a carbonyl or RuO4 too far uphill, by about half of its enthalpy's mean size, so a lack of growth, or etching, may be false even where they agree. This model missed our pass mark against published processes (70% of each outcome right, and temperatures within 50 K, better than guessing their median and 75% in order). So did an earlier version, whose cases guided its changes. It ran at its own doses, on flat faces, and is fitted to no case, but wasn't built blind to any. Growth counted, self-limited or not, at any temperature that the paper tried, unless one foreign solid stayed favoured. The figures are rev-vdW-DF2's. Its new cases are too few for a pass. Of 6 processes that grew the metal, it grew it in 3, but all of those are just old cases with one more dose. In 6 that grew an oxide or a nitride, it grew no metal, but nothing else either. For 7 precursors, its temperatures of decomposition were a mean 219 K from the published ones (42% of the absolute temperature; +162 K with its sign), or 120 K (23%; +40 K) if their carbon can become graphite, against 85 K for guessing their median. Many of the published ones are only upper bounds, and one is disputed. On the old cases, which are no test of the changes, it grew the metal in 19 of the 24 that did (RPBE in 4, and rev-vdW-DF2 in 2 if every adsorbate crowds every other), and wrongly in 3 of the 11 that didn't. It was off by 78 K (16%; +58 K) in 18 lowest reported temperatures of growth, against 47 K for guessing, and by 267 K (50%; +255 K) in 8 of decomposition, or 126 K (24%; +37 K) with graphite, against 86 K. Temperatures outside 50 to 650 °C count as those ends, and without graphite 9 of the 15 precursors didn't decompose below 650 °C. Most of the processes that grew the metal burn the ligands of Ru, Rh or Ir, and none confirms the model's growth from a chloride, or of a silicide or an aluminide. The model also missed our pass mark on published processes for Co, Cu, Ni, Pt, W and four nitrides, with no silicide or aluminide among them. They were listed beforehand, but the model was then changed after runs on closely related cycles, and a few weren't calculated. In rev-vdW-DF2 it grew the metal in 13 of 15 that did (7 if every adsorbate crowds every other, and 4 in RPBE), though two of those were only a Cu precursor's own decomposition. The count stayed at 13 until more of nitrogen's steps were added, which made it 14, but that came after these results had been seen, so the gain is no test. It grew the metal in just 2 of 12 more that had been set aside as poorer tests. It grew a conducting nitride in 2 of 10 that did, and only from 450 °C. Of 28 that gave an oxide, another nitride or nothing, it wrongly grew the conductor in 11 (4 with that crowding), and nothing in 14. With O₂ or O₃ as the only co-reactant, all 12 processes of Co, Cu, Ni and W really gave oxides, but it gave the metal in 7. It was off by a mean 122 K (23% of the absolute temperature; +89 K with its sign) in 11 lowest reported temperatures of growth, most of all on the nitrides, against 79 K for guessing their median. In 11 temperatures of decomposition, many only bounds and none on Cu or Ni, it was off by 264 K (51%; +264 K), or 135 K (26%; +84 K) with graphite, against 66 K. Those figures count as 650 °C the 2 that didn't grow below that, and the 7 that didn't decompose (1 with graphite)."], "members": [{"member": "Sc(Me-amd)3", "note": "None up to 923 K in RPBE. Perhaps lower in rev-vdW-DF2, r²SCAN+rVV10 and optB88-vdW. With shared crowding, 473 K. The precursor's carbon has no sink in the model's main runs, so any that stays shuts the face, and limits the growth by assumption. A lack of deposition by the precursor alone, or a window's upper end, is therefore no sign that it's stable. In the other limit, if its carbon can also become graphite with no barrier, which may be too easy, the precursor alone first goes on depositing at 475 °C in rev-vdW-DF2. Only bare C atoms and chains become graphite, so any other fragments can jam the face, and delay that by over 100 K. Near or below the simulated amounts of N*, DFT's layers rebuild the face or react, so their saturation is unsure, and a real face may go on reacting.", "rev-vdW-DF2": 323.0, "r²SCAN+rVV10": 323.0, "optB88-vdW": 323.0}, {"member": "Sc(Me-amd)Cp2", "note": "None up to 923 K in RPBE. With shared crowding, 548 K. As the precursor lands, a ligand already lets go of much of its hold on the metal, so its binding includes that, and its first barriers aren't those of the whole molecule. Whether a search finds such a form is partly chance, and can make similar precursors' binding differ by over 2 eV. The precursor's carbon has no sink in the model's main runs, so any that stays shuts the face, and limits the growth by assumption. A lack of deposition by the precursor alone, or a window's upper end, is therefore no sign that it's stable. In the other limit, if its carbon can also become graphite with no barrier, which may be too easy, the precursor alone first goes on depositing at 450 °C in rev-vdW-DF2. Only bare C atoms and chains become graphite, so any other fragments can jam the face, and delay that by over 100 K. Near or below the simulated amounts of N*, DFT's layers rebuild the face or react, so their saturation is unsure, and a real face may go on reacting.", "rev-vdW-DF2": 523.0, "r²SCAN+rVV10": 548.0, "optB88-vdW": 523.0}, {"member": "Sc(MeCp)3", "note": "None up to 923 K in RPBE. Perhaps lower in rev-vdW-DF2, r²SCAN+rVV10 and optB88-vdW. With shared crowding, 373 K. Any metal from the precursor by itself grows at this compound face's rates, though it would soon cover the face, so such growth may be false. As the precursor lands, a ligand already lets go of much of its hold on the metal, so its binding includes that, and its first barriers aren't those of the whole molecule. Whether a search finds such a form is partly chance, and can make similar precursors' binding differ by over 2 eV. The precursor's carbon has no sink in the model's main runs, so any that stays shuts the face, and limits the growth by assumption. A lack of deposition by the precursor alone, or a window's upper end, is therefore no sign that it's stable. In the other limit, if its carbon can also become graphite with no barrier, which may be too easy, the precursor alone first goes on depositing at 325 °C in rev-vdW-DF2. Only bare C atoms and chains become graphite, so any other fragments can jam the face, and delay that by over 100 K.", "rev-vdW-DF2": 323.0, "r²SCAN+rVV10": 323.0, "optB88-vdW": 323.0}, {"member": "Sc(N(CH3)2)3", "note": "Perhaps lower in rev-vdW-DF2, r²SCAN+rVV10, optB88-vdW and RPBE. Any metal from the precursor by itself grows at this compound face's rates, though it would soon cover the face, so such growth may be false. The precursor's carbon has no sink in the model's main runs, so any that stays shuts the face, and limits the growth by assumption. A lack of deposition by the precursor alone, or a window's upper end, is therefore no sign that it's stable. In the other limit, if its carbon can also become graphite with no barrier, which may be too easy, the precursor alone first goes on depositing at 425 °C in rev-vdW-DF2. Only bare C atoms and chains become graphite, so any other fragments can jam the face, and delay that by over 100 K. Near or below the simulated amounts of N*, DFT's layers rebuild the face or react, so their saturation is unsure, and a real face may go on reacting.", "rev-vdW-DF2": 323.0, "r²SCAN+rVV10": 323.0, "optB88-vdW": 323.0, "RPBE": 323.0}, {"member": "Sc(acac)3", "note": "Perhaps lower in rev-vdW-DF2, r²SCAN+rVV10, optB88-vdW and RPBE. As the precursor lands, a ligand already lets go of much of its hold on the metal, so its binding includes that, and its first barriers aren't those of the whole molecule. Whether a search finds such a form is partly chance, and can make similar precursors' binding differ by over 2 eV. The precursor's carbon has no sink in the model's main runs, so any that stays shuts the face, and limits the growth by assumption. A lack of deposition by the precursor alone, or a window's upper end, is therefore no sign that it's stable. In the other limit, if its carbon can also become graphite with no barrier, which may be too easy, the precursor alone still stops up to 650 °C in rev-vdW-DF2. Other residues, or fragments that don't reach bare C, can still shut the face, so that is no sign of stability either. Near or below the simulated amounts of O*, DFT's layers rebuild the face or react, so their saturation is unsure, and a real face may go on reacting.", "rev-vdW-DF2": 323.0, "r²SCAN+rVV10": 323.0, "optB88-vdW": 323.0, "RPBE": 323.0}, {"member": "ScCp2Cl", "note": "Perhaps lower in rev-vdW-DF2, r²SCAN+rVV10, optB88-vdW and RPBE. The precursor's carbon has no sink in the model's main runs, so any that stays shuts the face, and limits the growth by assumption. A lack of deposition by the precursor alone, or a window's upper end, is therefore no sign that it's stable. In the other limit, if its carbon can also become graphite with no barrier, which may be too easy, the precursor alone first goes on depositing at 400 °C in rev-vdW-DF2. Only bare C atoms and chains become graphite, so any other fragments can jam the face, and delay that by over 100 K. Near or below the simulated amounts of Cl*, DFT's layers rebuild the face or react, so their saturation is unsure, and a real face may go on reacting.", "rev-vdW-DF2": 323.0, "r²SCAN+rVV10": 323.0, "optB88-vdW": 323.0, "RPBE": 323.0}, {"member": "ScCp3", "note": "Perhaps lower in rev-vdW-DF2, r²SCAN+rVV10, optB88-vdW and RPBE. As the precursor lands, a ligand already lets go of much of its hold on the metal, so its binding includes that, and its first barriers aren't those of the whole molecule. Whether a search finds such a form is partly chance, and can make similar precursors' binding differ by over 2 eV. The precursor's carbon has no sink in the model's main runs, so any that stays shuts the face, and limits the growth by assumption. A lack of deposition by the precursor alone, or a window's upper end, is therefore no sign that it's stable. In the other limit, if its carbon can also become graphite with no barrier, which may be too easy, the precursor alone first goes on depositing at 425 °C in rev-vdW-DF2. Only bare C atoms and chains become graphite, so any other fragments can jam the face, and delay that by over 100 K.", "rev-vdW-DF2": 323.0, "r²SCAN+rVV10": 323.0, "optB88-vdW": 323.0, "RPBE": 323.0}], "agreement": {"margin": 25.0, "all methods but RPBE": {"on_each_member's_sign": {"agree": 7, "disagree": 0}, "on_each_pair's_order": {"agree": 6, "disagree": 0, "too_close_to_tell": 15}}, "all methods": {"on_each_member's_sign": {"agree": 7, "disagree": 0}, "on_each_pair's_order": {"agree": 6, "disagree": 0, "too_close_to_tell": 15}}, "r²SCAN+rVV10 against rev-vdW-DF2": {"on_each_member's_sign": {"agree": 7, "disagree": 0}, "on_each_pair's_order": {"agree": 6, "disagree": 0, "too_close_to_tell": 15}, "mean_difference": 3.57, "mean_absolute_difference_as_percent_of_the_mean_size": 1.0, "mean_absolute_difference_in_changes_between_members_as_percent_of_their_mean_size": 12.5}, "optB88-vdW against rev-vdW-DF2": {"on_each_member's_sign": {"agree": 7, "disagree": 0}, "on_each_pair's_order": {"agree": 6, "disagree": 0, "too_close_to_tell": 15}, "mean_difference": 0.0, "mean_absolute_difference_as_percent_of_the_mean_size": 0.0, "mean_absolute_difference_in_changes_between_members_as_percent_of_their_mean_size": 0.0}, "RPBE against rev-vdW-DF2": {"on_each_member's_sign": {"agree": 4, "disagree": 0}, "on_each_pair's_order": {"agree": 0, "disagree": 0, "too_close_to_tell": 6}, "mean_difference": 0.0, "mean_absolute_difference_as_percent_of_the_mean_size": 0.0, "mean_absolute_difference_in_changes_between_members_as_percent_of_their_mean_size": null}}}, {"quantity": "the lowest temperature at which the precursor by itself goes on depositing if its carbon can also become graphite with no barrier, in K", "methods_and_checks": ["Our own mean-field simulations of thermal ALD on one face of the film, every 25 °C from 50 to 650 °C, with rate constants from plane-wave DFT: rev-vdW-DF2's structures and vibrations, and each functional's single points. Doses are 10 Pa of the precursor for 2 s and 100 Pa of each co-reactant for 10 s. optB88-vdW is close kin to rev-vdW-DF2, and RPBE has no dispersion, which can give a molecule a false barrier to landing. The model has only the film's own surface and buries free carbon only where a quantity says so, so it can miss the decomposition that ends a real window. It assumes that by-products never return, so that an uphill cycle can run, that a dose of Si or B limits itself, and that just one layer of a compound film can react in a cycle, and mixes freely. It also assumes that H and a co-reactant's own species don't crowd the precursor's, though in DFT's layers they do. Many windows rest on that, so a note gives rev-vdW-DF2's value with shared crowding where it differs. Each cycle has its own list of steps, whose choice can change a carbon-bearing precursor's growth hundreds of times, and decide whether there is any. A full layer can jam, since a step's products need their whole size in it, which can give a false lack of growth. Growth can be very sensitive to those sizes: making one residue 7% smaller cut one cycle's a hundredfold, and giving fragments that differ only in H their own sizes, in place of one, moved some onsets by over 200 K, in several functionals alike. Growth counts as the film's where it's near its composition, the precursor doesn't go on depositing with its residues, and no one foreign solid stays favoured, with over one atom a nm² of its foreign elements on the face, through all the doses (in unlimited growth, the precursor's) of the last cycle, or of most of the last ones where they swing. One usually is after some dose, so a real film may be impure. Growth doesn't count as self-limited where a longer dose of the precursor, or of a co-reactant with Al or Zn, was found to raise the deposit steeply, to several layers. All four functionals put every checked deposition from a halide, a carbonyl or RuO4 too far uphill, by about half of its enthalpy's mean size, so a lack of growth, or etching, may be false even where they agree. This model missed our pass mark against published processes (70% of each outcome right, and temperatures within 50 K, better than guessing their median and 75% in order). So did an earlier version, whose cases guided its changes. It ran at its own doses, on flat faces, and is fitted to no case, but wasn't built blind to any. Growth counted, self-limited or not, at any temperature that the paper tried, unless one foreign solid stayed favoured. The figures are rev-vdW-DF2's. Its new cases are too few for a pass. Of 6 processes that grew the metal, it grew it in 3, but all of those are just old cases with one more dose. In 6 that grew an oxide or a nitride, it grew no metal, but nothing else either. For 7 precursors, its temperatures of decomposition were a mean 219 K from the published ones (42% of the absolute temperature; +162 K with its sign), or 120 K (23%; +40 K) if their carbon can become graphite, against 85 K for guessing their median. Many of the published ones are only upper bounds, and one is disputed. On the old cases, which are no test of the changes, it grew the metal in 19 of the 24 that did (RPBE in 4, and rev-vdW-DF2 in 2 if every adsorbate crowds every other), and wrongly in 3 of the 11 that didn't. It was off by 78 K (16%; +58 K) in 18 lowest reported temperatures of growth, against 47 K for guessing, and by 267 K (50%; +255 K) in 8 of decomposition, or 126 K (24%; +37 K) with graphite, against 86 K. Temperatures outside 50 to 650 °C count as those ends, and without graphite 9 of the 15 precursors didn't decompose below 650 °C. Most of the processes that grew the metal burn the ligands of Ru, Rh or Ir, and none confirms the model's growth from a chloride, or of a silicide or an aluminide. The model also missed our pass mark on published processes for Co, Cu, Ni, Pt, W and four nitrides, with no silicide or aluminide among them. They were listed beforehand, but the model was then changed after runs on closely related cycles, and a few weren't calculated. In rev-vdW-DF2 it grew the metal in 13 of 15 that did (7 if every adsorbate crowds every other, and 4 in RPBE), though two of those were only a Cu precursor's own decomposition. The count stayed at 13 until more of nitrogen's steps were added, which made it 14, but that came after these results had been seen, so the gain is no test. It grew the metal in just 2 of 12 more that had been set aside as poorer tests. It grew a conducting nitride in 2 of 10 that did, and only from 450 °C. Of 28 that gave an oxide, another nitride or nothing, it wrongly grew the conductor in 11 (4 with that crowding), and nothing in 14. With O₂ or O₃ as the only co-reactant, all 12 processes of Co, Cu, Ni and W really gave oxides, but it gave the metal in 7. It was off by a mean 122 K (23% of the absolute temperature; +89 K with its sign) in 11 lowest reported temperatures of growth, most of all on the nitrides, against 79 K for guessing their median. In 11 temperatures of decomposition, many only bounds and none on Cu or Ni, it was off by 264 K (51%; +264 K), or 135 K (26%; +84 K) with graphite, against 66 K. Those figures count as 650 °C the 2 that didn't grow below that, and the 7 that didn't decompose (1 with graphite)."], "members": [{"member": "Sc(Me-amd)3", "note": "No temperature can be given in RPBE. With shared crowding, 773 K. The precursor's carbon has no sink in the model's main runs, so any that stays shuts the face, and limits the growth by assumption. A lack of deposition by the precursor alone, or a window's upper end, is therefore no sign that it's stable. In the other limit, if its carbon can also become graphite with no barrier, which may be too easy, the precursor alone first goes on depositing at 475 °C in rev-vdW-DF2. Only bare C atoms and chains become graphite, so any other fragments can jam the face, and delay that by over 100 K. Near or below the simulated amounts of N*, DFT's layers rebuild the face or react, so their saturation is unsure, and a real face may go on reacting.", "rev-vdW-DF2": 748.0, "r²SCAN+rVV10": 823.0, "optB88-vdW": 773.0}, {"member": "Sc(Me-amd)Cp2", "note": "No temperature can be given in RPBE. As the precursor lands, a ligand already lets go of much of its hold on the metal, so its binding includes that, and its first barriers aren't those of the whole molecule. Whether a search finds such a form is partly chance, and can make similar precursors' binding differ by over 2 eV. The precursor's carbon has no sink in the model's main runs, so any that stays shuts the face, and limits the growth by assumption. A lack of deposition by the precursor alone, or a window's upper end, is therefore no sign that it's stable. In the other limit, if its carbon can also become graphite with no barrier, which may be too easy, the precursor alone first goes on depositing at 450 °C in rev-vdW-DF2. Only bare C atoms and chains become graphite, so any other fragments can jam the face, and delay that by over 100 K. Near or below the simulated amounts of N*, DFT's layers rebuild the face or react, so their saturation is unsure, and a real face may go on reacting.", "rev-vdW-DF2": 723.0, "r²SCAN+rVV10": 798.0, "optB88-vdW": 773.0}, {"member": "Sc(MeCp)3", "note": "No temperature can be given in RPBE. With shared crowding, 623 K. Any metal from the precursor by itself grows at this compound face's rates, though it would soon cover the face, so such growth may be false. As the precursor lands, a ligand already lets go of much of its hold on the metal, so its binding includes that, and its first barriers aren't those of the whole molecule. Whether a search finds such a form is partly chance, and can make similar precursors' binding differ by over 2 eV. The precursor's carbon has no sink in the model's main runs, so any that stays shuts the face, and limits the growth by assumption. A lack of deposition by the precursor alone, or a window's upper end, is therefore no sign that it's stable. In the other limit, if its carbon can also become graphite with no barrier, which may be too easy, the precursor alone first goes on depositing at 325 °C in rev-vdW-DF2. Only bare C atoms and chains become graphite, so any other fragments can jam the face, and delay that by over 100 K.", "rev-vdW-DF2": 598.0, "r²SCAN+rVV10": 623.0, "optB88-vdW": 573.0}, {"member": "Sc(N(CH3)2)3", "note": "With shared crowding, 673 K. Any metal from the precursor by itself grows at this compound face's rates, though it would soon cover the face, so such growth may be false. The precursor's carbon has no sink in the model's main runs, so any that stays shuts the face, and limits the growth by assumption. A lack of deposition by the precursor alone, or a window's upper end, is therefore no sign that it's stable. In the other limit, if its carbon can also become graphite with no barrier, which may be too easy, the precursor alone first goes on depositing at 425 °C in rev-vdW-DF2. Only bare C atoms and chains become graphite, so any other fragments can jam the face, and delay that by over 100 K. Near or below the simulated amounts of N*, DFT's layers rebuild the face or react, so their saturation is unsure, and a real face may go on reacting.", "rev-vdW-DF2": 698.0, "r²SCAN+rVV10": 748.0, "optB88-vdW": 673.0, "RPBE": 698.0}, {"member": "Sc(acac)3", "note": "No temperature can be given in rev-vdW-DF2, r²SCAN+rVV10 and optB88-vdW. As the precursor lands, a ligand already lets go of much of its hold on the metal, so its binding includes that, and its first barriers aren't those of the whole molecule. Whether a search finds such a form is partly chance, and can make similar precursors' binding differ by over 2 eV. The precursor's carbon has no sink in the model's main runs, so any that stays shuts the face, and limits the growth by assumption. A lack of deposition by the precursor alone, or a window's upper end, is therefore no sign that it's stable. In the other limit, if its carbon can also become graphite with no barrier, which may be too easy, the precursor alone still stops up to 650 °C in rev-vdW-DF2. Other residues, or fragments that don't reach bare C, can still shut the face, so that is no sign of stability either. Near or below the simulated amounts of O*, DFT's layers rebuild the face or react, so their saturation is unsure, and a real face may go on reacting.", "RPBE": 898.0}, {"member": "ScCp2Cl", "note": "With shared crowding, 748 K. The precursor's carbon has no sink in the model's main runs, so any that stays shuts the face, and limits the growth by assumption. A lack of deposition by the precursor alone, or a window's upper end, is therefore no sign that it's stable. In the other limit, if its carbon can also become graphite with no barrier, which may be too easy, the precursor alone first goes on depositing at 400 °C in rev-vdW-DF2. Only bare C atoms and chains become graphite, so any other fragments can jam the face, and delay that by over 100 K. Near or below the simulated amounts of Cl*, DFT's layers rebuild the face or react, so their saturation is unsure, and a real face may go on reacting.", "rev-vdW-DF2": 673.0, "r²SCAN+rVV10": 748.0, "optB88-vdW": 698.0, "RPBE": 773.0}, {"member": "ScCp3", "note": "As the precursor lands, a ligand already lets go of much of its hold on the metal, so its binding includes that, and its first barriers aren't those of the whole molecule. Whether a search finds such a form is partly chance, and can make similar precursors' binding differ by over 2 eV. The precursor's carbon has no sink in the model's main runs, so any that stays shuts the face, and limits the growth by assumption. A lack of deposition by the precursor alone, or a window's upper end, is therefore no sign that it's stable. In the other limit, if its carbon can also become graphite with no barrier, which may be too easy, the precursor alone first goes on depositing at 425 °C in rev-vdW-DF2. Only bare C atoms and chains become graphite, so any other fragments can jam the face, and delay that by over 100 K.", "rev-vdW-DF2": 698.0, "r²SCAN+rVV10": 748.0, "optB88-vdW": 673.0, "RPBE": 698.0}], "agreement": {"margin": 25.0, "all methods but RPBE": {"on_each_member's_sign": {"agree": 6, "disagree": 0}, "on_each_pair's_order": {"agree": 9, "disagree": 0, "too_close_to_tell": 6}}, "all methods": {"on_each_member's_sign": {"agree": 6, "disagree": 0}, "on_each_pair's_order": {"agree": 9, "disagree": 0, "too_close_to_tell": 6}}, "r²SCAN+rVV10 against rev-vdW-DF2": {"on_each_member's_sign": {"agree": 6, "disagree": 0}, "on_each_pair's_order": {"agree": 9, "disagree": 0, "too_close_to_tell": 6}, "mean_difference": 58.3, "mean_absolute_difference_as_percent_of_the_mean_size": 8.5, "mean_absolute_difference_in_changes_between_members_as_percent_of_their_mean_size": 38.9}, "optB88-vdW against rev-vdW-DF2": {"on_each_member's_sign": {"agree": 6, "disagree": 0}, "on_each_pair's_order": {"agree": 9, "disagree": 0, "too_close_to_tell": 6}, "mean_difference": 4.17, "mean_absolute_difference_as_percent_of_the_mean_size": 4.2, "mean_absolute_difference_in_changes_between_members_as_percent_of_their_mean_size": 63.9}, "RPBE against rev-vdW-DF2": {"on_each_member's_sign": {"agree": 3, "disagree": 0}, "on_each_pair's_order": {"agree": 0, "disagree": 0, "too_close_to_tell": 3}, "mean_difference": 33.3, "mean_absolute_difference_as_percent_of_the_mean_size": 4.8, "mean_absolute_difference_in_changes_between_members_as_percent_of_their_mean_size": null}}}, {"quantity": "the width of the film's window of self-limited growth up to 400 °C, in K (25 for each temperature in it)", "methods_and_checks": ["Our own mean-field simulations of thermal ALD on one face of the film, every 25 °C from 50 to 650 °C, with rate constants from plane-wave DFT: rev-vdW-DF2's structures and vibrations, and each functional's single points. Doses are 10 Pa of the precursor for 2 s and 100 Pa of each co-reactant for 10 s. optB88-vdW is close kin to rev-vdW-DF2, and RPBE has no dispersion, which can give a molecule a false barrier to landing. The model has only the film's own surface and buries free carbon only where a quantity says so, so it can miss the decomposition that ends a real window. It assumes that by-products never return, so that an uphill cycle can run, that a dose of Si or B limits itself, and that just one layer of a compound film can react in a cycle, and mixes freely. It also assumes that H and a co-reactant's own species don't crowd the precursor's, though in DFT's layers they do. Many windows rest on that, so a note gives rev-vdW-DF2's value with shared crowding where it differs. Each cycle has its own list of steps, whose choice can change a carbon-bearing precursor's growth hundreds of times, and decide whether there is any. A full layer can jam, since a step's products need their whole size in it, which can give a false lack of growth. Growth can be very sensitive to those sizes: making one residue 7% smaller cut one cycle's a hundredfold, and giving fragments that differ only in H their own sizes, in place of one, moved some onsets by over 200 K, in several functionals alike. Growth counts as the film's where it's near its composition, the precursor doesn't go on depositing with its residues, and no one foreign solid stays favoured, with over one atom a nm² of its foreign elements on the face, through all the doses (in unlimited growth, the precursor's) of the last cycle, or of most of the last ones where they swing. One usually is after some dose, so a real film may be impure. Growth doesn't count as self-limited where a longer dose of the precursor, or of a co-reactant with Al or Zn, was found to raise the deposit steeply, to several layers. All four functionals put every checked deposition from a halide, a carbonyl or RuO4 too far uphill, by about half of its enthalpy's mean size, so a lack of growth, or etching, may be false even where they agree. This model missed our pass mark against published processes (70% of each outcome right, and temperatures within 50 K, better than guessing their median and 75% in order). So did an earlier version, whose cases guided its changes. It ran at its own doses, on flat faces, and is fitted to no case, but wasn't built blind to any. Growth counted, self-limited or not, at any temperature that the paper tried, unless one foreign solid stayed favoured. The figures are rev-vdW-DF2's. Its new cases are too few for a pass. Of 6 processes that grew the metal, it grew it in 3, but all of those are just old cases with one more dose. In 6 that grew an oxide or a nitride, it grew no metal, but nothing else either. For 7 precursors, its temperatures of decomposition were a mean 219 K from the published ones (42% of the absolute temperature; +162 K with its sign), or 120 K (23%; +40 K) if their carbon can become graphite, against 85 K for guessing their median. Many of the published ones are only upper bounds, and one is disputed. On the old cases, which are no test of the changes, it grew the metal in 19 of the 24 that did (RPBE in 4, and rev-vdW-DF2 in 2 if every adsorbate crowds every other), and wrongly in 3 of the 11 that didn't. It was off by 78 K (16%; +58 K) in 18 lowest reported temperatures of growth, against 47 K for guessing, and by 267 K (50%; +255 K) in 8 of decomposition, or 126 K (24%; +37 K) with graphite, against 86 K. Temperatures outside 50 to 650 °C count as those ends, and without graphite 9 of the 15 precursors didn't decompose below 650 °C. Most of the processes that grew the metal burn the ligands of Ru, Rh or Ir, and none confirms the model's growth from a chloride, or of a silicide or an aluminide. The model also missed our pass mark on published processes for Co, Cu, Ni, Pt, W and four nitrides, with no silicide or aluminide among them. They were listed beforehand, but the model was then changed after runs on closely related cycles, and a few weren't calculated. In rev-vdW-DF2 it grew the metal in 13 of 15 that did (7 if every adsorbate crowds every other, and 4 in RPBE), though two of those were only a Cu precursor's own decomposition. The count stayed at 13 until more of nitrogen's steps were added, which made it 14, but that came after these results had been seen, so the gain is no test. It grew the metal in just 2 of 12 more that had been set aside as poorer tests. It grew a conducting nitride in 2 of 10 that did, and only from 450 °C. Of 28 that gave an oxide, another nitride or nothing, it wrongly grew the conductor in 11 (4 with that crowding), and nothing in 14. With O₂ or O₃ as the only co-reactant, all 12 processes of Co, Cu, Ni and W really gave oxides, but it gave the metal in 7. It was off by a mean 122 K (23% of the absolute temperature; +89 K with its sign) in 11 lowest reported temperatures of growth, most of all on the nitrides, against 79 K for guessing their median. In 11 temperatures of decomposition, many only bounds and none on Cu or Ni, it was off by 264 K (51%; +264 K), or 135 K (26%; +84 K) with graphite, against 66 K. Those figures count as 650 °C the 2 that didn't grow below that, and the 7 that didn't decompose (1 with graphite)."], "members": [{"member": "Sc(Me-amd)3", "note": "The precursor's carbon has no sink in the model's main runs, so any that stays shuts the face, and limits the growth by assumption. A lack of deposition by the precursor alone, or a window's upper end, is therefore no sign that it's stable. In the other limit, if its carbon can also become graphite with no barrier, which may be too easy, the precursor alone first goes on depositing at 475 °C in rev-vdW-DF2. Only bare C atoms and chains become graphite, so any other fragments can jam the face, and delay that by over 100 K. Near or below the simulated amounts of Cl* and N*, DFT's layers rebuild the face or react, so their saturation is unsure, and a real face may go on reacting.", "rev-vdW-DF2": 0.0, "r²SCAN+rVV10": 0.0, "optB88-vdW": 0.0, "RPBE": 0.0}, {"member": "Sc(Me-amd)Cp2", "note": "As the precursor lands, a ligand already lets go of much of its hold on the metal, so its binding includes that, and its first barriers aren't those of the whole molecule. Whether a search finds such a form is partly chance, and can make similar precursors' binding differ by over 2 eV. The precursor's carbon has no sink in the model's main runs, so any that stays shuts the face, and limits the growth by assumption. A lack of deposition by the precursor alone, or a window's upper end, is therefore no sign that it's stable. In the other limit, if its carbon can also become graphite with no barrier, which may be too easy, the precursor alone first goes on depositing at 450 °C in rev-vdW-DF2. Only bare C atoms and chains become graphite, so any other fragments can jam the face, and delay that by over 100 K. Near or below the simulated amounts of Cl* and N*, DFT's layers rebuild the face or react, so their saturation is unsure, and a real face may go on reacting.", "rev-vdW-DF2": 0.0, "r²SCAN+rVV10": 0.0, "optB88-vdW": 0.0, "RPBE": 0.0}, {"member": "Sc(MeCp)3", "note": "Any metal from the precursor by itself grows at this compound face's rates, though it would soon cover the face, so such growth may be false. As the precursor lands, a ligand already lets go of much of its hold on the metal, so its binding includes that, and its first barriers aren't those of the whole molecule. Whether a search finds such a form is partly chance, and can make similar precursors' binding differ by over 2 eV. The precursor's carbon has no sink in the model's main runs, so any that stays shuts the face, and limits the growth by assumption. A lack of deposition by the precursor alone, or a window's upper end, is therefore no sign that it's stable. In the other limit, if its carbon can also become graphite with no barrier, which may be too easy, the precursor alone first goes on depositing at 325 °C in rev-vdW-DF2. Only bare C atoms and chains become graphite, so any other fragments can jam the face, and delay that by over 100 K. ScCl3 leaves as fast as its vapour pressure in the model allows at 325 °C in optB88-vdW. That rate is an upper bound, and the pressure can be several powers of ten off, so any etching, onset or end of growth there is unsure. Near or below the simulated amounts of Cl*, DFT's layers rebuild the face or react, so their saturation is unsure, and a real face may go on reacting.", "rev-vdW-DF2": 0.0, "r²SCAN+rVV10": 0.0, "optB88-vdW": 0.0, "RPBE": 0.0}, {"member": "Sc(N(CH3)2)3", "note": "Any metal from the precursor by itself grows at this compound face's rates, though it would soon cover the face, so such growth may be false. The precursor's carbon has no sink in the model's main runs, so any that stays shuts the face, and limits the growth by assumption. A lack of deposition by the precursor alone, or a window's upper end, is therefore no sign that it's stable. In the other limit, if its carbon can also become graphite with no barrier, which may be too easy, the precursor alone first goes on depositing at 425 °C in rev-vdW-DF2. Only bare C atoms and chains become graphite, so any other fragments can jam the face, and delay that by over 100 K. Near or below the simulated amounts of Cl* and N*, DFT's layers rebuild the face or react, so their saturation is unsure, and a real face may go on reacting.", "rev-vdW-DF2": 0.0, "r²SCAN+rVV10": 0.0, "optB88-vdW": 0.0, "RPBE": 0.0}, {"member": "Sc(acac)3", "note": "As the precursor lands, a ligand already lets go of much of its hold on the metal, so its binding includes that, and its first barriers aren't those of the whole molecule. Whether a search finds such a form is partly chance, and can make similar precursors' binding differ by over 2 eV. The precursor's carbon has no sink in the model's main runs, so any that stays shuts the face, and limits the growth by assumption. A lack of deposition by the precursor alone, or a window's upper end, is therefore no sign that it's stable. In the other limit, if its carbon can also become graphite with no barrier, which may be too easy, the precursor alone still stops up to 650 °C in rev-vdW-DF2. Other residues, or fragments that don't reach bare C, can still shut the face, so that is no sign of stability either. Near or below the simulated amounts of Cl* and O*, DFT's layers rebuild the face or react, so their saturation is unsure, and a real face may go on reacting.", "rev-vdW-DF2": 0.0, "r²SCAN+rVV10": 0.0, "optB88-vdW": 0.0, "RPBE": 0.0}, {"member": "ScBr3", "note": "In rev-vdW-DF2 ScBr3's dose is over 10,000 times its vapour pressure at 50 to 325 °C, so it would probably just condense there. The model doesn't let it, so any growth there may be false. Near or below the simulated amounts of Cl*, DFT's layers rebuild the face or react, so their saturation is unsure, and a real face may go on reacting.", "rev-vdW-DF2": 0.0, "r²SCAN+rVV10": 0.0, "optB88-vdW": 0.0, "RPBE": 0.0}, {"member": "ScCl3", "note": "In rev-vdW-DF2 ScCl3's dose is over 10,000 times its vapour pressure at 50 to 350 °C, so it would probably just condense there. The model doesn't let it, so any growth there may be false. Near or below the simulated amounts of Cl*, DFT's layers rebuild the face or react, so their saturation is unsure, and a real face may go on reacting.", "rev-vdW-DF2": 0.0, "r²SCAN+rVV10": 0.0, "optB88-vdW": 0.0, "RPBE": 0.0}, {"member": "ScCp2Cl", "note": "The precursor's carbon has no sink in the model's main runs, so any that stays shuts the face, and limits the growth by assumption. A lack of deposition by the precursor alone, or a window's upper end, is therefore no sign that it's stable. In the other limit, if its carbon can also become graphite with no barrier, which may be too easy, the precursor alone first goes on depositing at 400 °C in rev-vdW-DF2. Only bare C atoms and chains become graphite, so any other fragments can jam the face, and delay that by over 100 K. Near or below the simulated amounts of Cl*, DFT's layers rebuild the face or react, so their saturation is unsure, and a real face may go on reacting.", "rev-vdW-DF2": 0.0, "r²SCAN+rVV10": 0.0, "optB88-vdW": 0.0, "RPBE": 0.0}, {"member": "ScCp3", "note": "As the precursor lands, a ligand already lets go of much of its hold on the metal, so its binding includes that, and its first barriers aren't those of the whole molecule. Whether a search finds such a form is partly chance, and can make similar precursors' binding differ by over 2 eV. The precursor's carbon has no sink in the model's main runs, so any that stays shuts the face, and limits the growth by assumption. A lack of deposition by the precursor alone, or a window's upper end, is therefore no sign that it's stable. In the other limit, if its carbon can also become graphite with no barrier, which may be too easy, the precursor alone first goes on depositing at 425 °C in rev-vdW-DF2. Only bare C atoms and chains become graphite, so any other fragments can jam the face, and delay that by over 100 K. Near or below the simulated amounts of Cl*, DFT's layers rebuild the face or react, so their saturation is unsure, and a real face may go on reacting.", "rev-vdW-DF2": 0.0, "r²SCAN+rVV10": 0.0, "optB88-vdW": 0.0, "RPBE": 0.0}, {"member": "ScI3", "note": "In rev-vdW-DF2 ScI3's dose is over 10,000 times its vapour pressure at 50 to 325 °C, so it would probably just condense there. The model doesn't let it, so any growth there may be false. Near or below the simulated amounts of Cl*, DFT's layers rebuild the face or react, so their saturation is unsure, and a real face may go on reacting.", "rev-vdW-DF2": 0.0, "r²SCAN+rVV10": 0.0, "optB88-vdW": 0.0, "RPBE": 0.0}], "agreement": {"margin": 25.0, "all methods but RPBE": {"on_each_member's_sign": {"agree": 0, "disagree": 0, "too_close_to_tell": 10}, "on_each_pair's_order": {"agree": 0, "disagree": 0, "too_close_to_tell": 45}}, "all methods": {"on_each_member's_sign": {"agree": 0, "disagree": 0, "too_close_to_tell": 10}, "on_each_pair's_order": {"agree": 0, "disagree": 0, "too_close_to_tell": 45}}, "r²SCAN+rVV10 against rev-vdW-DF2": {"on_each_member's_sign": {"agree": 0, "disagree": 0, "too_close_to_tell": 10}, "on_each_pair's_order": {"agree": 0, "disagree": 0, "too_close_to_tell": 45}, "mean_difference": 0.0, "mean_absolute_difference_as_percent_of_the_mean_size": null, "mean_absolute_difference_in_changes_between_members_as_percent_of_their_mean_size": null}, "optB88-vdW against rev-vdW-DF2": {"on_each_member's_sign": {"agree": 0, "disagree": 0, "too_close_to_tell": 10}, "on_each_pair's_order": {"agree": 0, "disagree": 0, "too_close_to_tell": 45}, "mean_difference": 0.0, "mean_absolute_difference_as_percent_of_the_mean_size": null, "mean_absolute_difference_in_changes_between_members_as_percent_of_their_mean_size": null}, "RPBE against rev-vdW-DF2": {"on_each_member's_sign": {"agree": 0, "disagree": 0, "too_close_to_tell": 10}, "on_each_pair's_order": {"agree": 0, "disagree": 0, "too_close_to_tell": 45}, "mean_difference": 0.0, "mean_absolute_difference_as_percent_of_the_mean_size": null, "mean_absolute_difference_in_changes_between_members_as_percent_of_their_mean_size": null}}}]}